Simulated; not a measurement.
{"formula": "PmGdV2O8", "space_group": "I-4m2", "property": "magnetic ground state among collinear orders", "method": {"name": "r²SCAN", "program": "our DFT code", "known_error": "On compounds whose moments are Gd's in our tests, it told rightly whether a magnet has a net moment or is an antiferromagnet in 74 of 88, and gave a net moment to 14 of the 68 antiferromagnets. Its competing phases and elements may have used any of our builds. Put on one zero, their energies agreed within 0.13 meV per atom in nine of ten, but about one magnetic run in fifty ended in another state."}, "notes": ["The moments are spins alone, and a site's is that within a sphere whose radius is about 0.4 of its atom's shortest bond.", "Pm is calculated as trivalent, with its 4f electrons held in the core, so their moment and levels are left out. Its PAW file is pslibrary's, regenerated with an added f projector that was set by agreement with VASP.", "The gap in r²SCAN is usually too narrow, but the 4f levels that are left out, above all Pr's and Tb's, can really lie inside a wide gap, and make the real one narrower still."], "caution": "Some of these results are doubtful; see the notes after them.", "structure": {"cell": {"a": 7.265, "c": 6.37}, "sites": [["Pm", "2a", 0, 0, 0], ["Gd", "2c", 0, 0.5, 0.25], ["V", "2b", 0, 0, 0.5], ["V", "2d", 0, 0.5, 0.75], ["O", "8i", 0.1825, 0, 0.6695], ["O", "8i", 0.3201, 0, 0.0777]], "relaxed_in": "r²SCAN", "starting_structure": "a guess, made by putting other elements into another crystal's structure, and relaxing or resizing it with learned potentials"}, "values": {"magnetic_order_without_the_4f_moments_of_Pm": "ferromagnetic", "kind_of_order_is_decided_in_this_method": false, "net_moment_without_the_4f_moments_of_Pm_μB_per_formula_unit": 7.0, "magnetisation_without_the_4f_moments_of_Pm_T": 0.49, "site_moments_without_the_4f_moments_of_Pm_μB": {"Gd": 6.89}, "list_of_orders": [{"order": "spins opposed in half of the Gd–Gd pairs at 6.04 Å, all at 6.37 Å and all at 7.27 Å", "energy_meV_per_magnetic_atom": 0.0}, {"order": "parallel spins", "energy_meV_per_magnetic_atom": 0}, {"order": "spins opposed in half of the Gd–Gd pairs at 6.04 Å, all at 6.37 Å and half at 7.27 Å", "energy_meV_per_magnetic_atom": 0.0}, {"order": "spins opposed in half of the Gd–Gd pairs at 6.04 Å, none at 6.37 Å and all at 7.27 Å", "energy_meV_per_magnetic_atom": 0.0}, {"order": "spins opposed in all of the Gd–Gd pairs at 6.04 Å, none at 6.37 Å and none at 7.27 Å", "energy_meV_per_magnetic_atom": 0.1}]}, "ground_state": {"method": "r²SCAN", "program": "our DFT code", "energy_above_hull_meV_per_atom": 1}, "notes_on_the_results": {"notes": ["By their coarse meshes of k-points, the list's energies can be several meV off.", "The magnetic order is undecided, since the lowest states are too close to rank with confidence. One of them has opposed spins and no net moment, and the values are for another.", "This is the lowest state found from five collinear starts. The list's distances and energies, per Gd, are from rougher runs with fewer k-points, on the structure relaxed from parallel spins. With the full k-points, and relaxed only where that promised a gain, the best other state lies within 0.1 meV per Gd of it."]}}